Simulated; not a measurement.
{"formula": "Th6IrCl15", "space_group": "Im-3m", "property": "effective masses", "method": {"name": "r²SCAN+rVV10 without spin–orbit coupling or phonons, as the bare bands' conductivity masses, averaged over each edge's carriers at 300 K", "program": "The DFT code and BoltzTraP2 26.3.1"}, "notes": ["The distance to the next band is the least at one k-point, among the states within 0.1 eV of the edge.", "A density-of-states mass gives the effective density of states at 300 K, and can lie under the conductivity mass where a band isn't parabolic.", "Spin–orbit coupling splits a degenerate valence top, and in our tests on nine cubic crystals made the holes' density-of-states mass 1.8 times lighter.", "In reality an actinide's 5f bands are much changed by spin–orbit coupling and by correlation, which are left out, so the figures for any edge that is made of them are only a rough guide."], "caution": "Some of these results are doubtful; see the notes after them.", "values": {"electron_mass_mₑ": 8.6, "electron_density_of_states_mass_mₑ": 5.2, "effective_density_of_conduction_states_at_300_K_per_cm3": 3e+20, "conduction_bottom_at": "H", "distance_to_the_next_conduction_band_eV": 0.16, "hole_mass_mₑ": 1.1, "hole_density_of_states_mass_mₑ": 5.2, "effective_density_of_valence_states_at_300_K_per_cm3": 3e+20, "valence_top_at": "Γ", "distance_to_the_next_valence_band_eV": 0.0}, "structure": {"cell": {"a": 11.226}, "sites": [["Th", "12e", 0.2494, 0, 0], ["Ir", "2a", 0, 0, 0], ["Cl", "6b", 0, 0.5, 0.5], ["Cl", "24h", 0, 0.2496, 0.2496]], "relaxed_in": "r²SCAN+rVV10", "starting_structure": "a guess, made by putting other elements into another crystal's structure, and relaxing or resizing it with learned potentials"}, "ground_state": {"method": "r²SCAN+rVV10", "program": "dft", "energy_above_hull_meV_per_atom": 6, "magnetic_order": "none"}, "notes_on_the_results": {"notes": ["The valence band comes within 0.02 eV of its top at H too.", "Three bands meet at the valence top, to within 5 meV.", "The gap of these bands, 1.00 eV, is well under HSE06's with spin–orbit coupling, 1.76, so their edges may be other states than the real ones, or have other shapes.", "The remaining notes are on the crystal's structure and ground state.", "In our tests on compounds of Rh, Ir, Pd, Pt or Au with oxygen or a halogen, so narrow a gap in r²SCAN+rVV10 was typically 45 to 65% narrower than HSE06's, which may itself be too wide."], "on_the_method": {"known_error": "We have no test on bands as narrow as its electrons', whose masses depend strongly on the functional, and whose real carriers often hop as small polarons."}}, "run_times": {"this_property": ["r²SCAN+rVV10 single point with band energies, 6 runs (22 atoms, 3×3×3 k-mesh): from 19 s (bands at 10 k-points) to 2.0 min (bands at 320 k-points) on 16 vCPUs (Intel Xeon), summing to 7.2 min.", "r²SCAN+rVV10 single point with band energies (22 atoms, 3×3×3 k-mesh, bands at 1 k-point): 23 s on 4 vCPUs (Intel Xeon).", "BoltzTraP2, band interpolation and Boltzmann transport (22 atoms, 10 bands, 490 irreducible k-points): 8 s on 4 vCPUs (Intel Xeon).", "Together these used 1.9 vCPU-hours."]}}